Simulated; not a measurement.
{"property": "segregation of a dopant, solute or vacancy to a planar fault", "host": "GaN", "host_structure": "wurtzite", "fault": "inversion domain boundary of the type IDB* on (1 0 -1 0)", "guest": "Te on a site of N, at a charge of +1", "series": ["Guests on sites of N at the inversion domain boundary of the type IDB* on (1 0 -1 0) in wurtzite GaN"], "definition": "A segregation energy is that of the cell with the guest at a site, less that with it at the reference, 7.4 Å from the fault's middle. A negative one means that the fault binds the guest. The two elements change places across the boundary, and one side is shifted by c/2, so that as built no like atoms bond. The cell has a uniform background of opposite charge, and no free carriers. The record is for this charge alone, which needn't be the stable one.", "method": "r²SCAN, with plane waves and PAW, in a fixed periodic cell of 288 sites, in which the faults lie 17 Å apart and the guest 9.6 Å from its images. The learned potential PET-MAD, which knows no charge, relaxed 24 starts, with the guest or its neighbours pushed off each site. r²SCAN relaxed every atom, from each ideal site, shaken and without symmetry. The plane waves faded out smoothly about a cutoff of 510 eV, with Gaussian smearing of 0.01 eV, and energies are taken to zero width. The k-mesh was 2×2×1, shifted off Γ. The DFT code's search for lower electronic states ran on each final structure, and included magnetic ones. HSE06 and PBEsol repeated the main sites as single points on r²SCAN's structures, at 480 and 480 eV. The structures were scaled by 1.000 for PBEsol, which brings the pure host to that functional's own volume. There is no spin–orbit coupling, and no vibration or temperature. Neighbours are listed out to 2.37 Å, or to 1.22 times the nearest one's distance if that is more.", "known_errors": "No segregation energy has been checked against a measurement. Wider or longer cells moved ten guests' energies by 0.003 eV (3%) on average, and at most by 0.019. A search with about three times the starts, and harder shakes, changed one of 32 cases drawn at random by over 0.01 eV: an interstitial H, by 0.08. None of those guests had a lone pair.", "segregation_energy_on_the_site_nearest_the_fault's_middle_eV": {"r2SCAN": 0.111, "HSE06": 0.15, "PBEsol": 0.088}, "agreement": "The methods agree on the sign. They span 0.062, or 53% of their mean size.", "lowest_site_near_the_fault": {"height_ang": -3.7, "segregation_energy_eV": {"r2SCAN": -0.102, "HSE06": -0.102, "PBEsol": -0.096}}, "sites": [{"height_ang": -0.97, "segregation_energy_eV": {"r2SCAN": 0.111, "HSE06": 0.15, "PBEsol": 0.088}, "r2SCAN": {"without_the_guest": {"neighbours_ang": "2 Ga at 1.925, 1 Ga at 1.948, 1 Ga at 1.982", "bader_charge_e": -1.68}, "neighbours_ang": "2 Ga at 2.404, 1 Ga at 2.429, 1 Ga at 2.526", "move_off_the_site_ang": 0.2, "bader_charge_e": -0.71, "gap_on_a_mesh_that_misses_the_band_edges_eV": 2.96}}, {"height_ang": -1.87, "segregation_energy_eV": {"r2SCAN": 0.199, "HSE06": 0.215, "PBEsol": 0.204}, "r2SCAN": {"without_the_guest": {"neighbours_ang": "2 Ga at 1.928, 1 Ga at 1.945, 1 Ga at 1.953", "bader_charge_e": -1.67}, "neighbours_ang": "2 Ga at 2.403, 1 Ga at 2.444, 1 Ga at 2.454", "move_off_the_site_ang": 0.12, "bader_charge_e": -0.65, "gap_on_a_mesh_that_misses_the_band_edges_eV": 2.99}}, {"height_ang": -3.7, "segregation_energy_eV": {"r2SCAN": -0.102, "HSE06": -0.102, "PBEsol": -0.096}, "r2SCAN": {"without_the_guest": {"neighbours_ang": "2 Ga at 1.944, 1 Ga at 1.950, 1 Ga at 1.955", "bader_charge_e": -1.67}, "neighbours_ang": "2 Ga at 2.421, 1 Ga at 2.448, 1 Ga at 2.456", "move_off_the_site_ang": 0.08, "bader_charge_e": -0.68, "gap_on_a_mesh_that_misses_the_band_edges_eV": 2.98}}, {"height_ang": -4.62, "segregation_energy_eV": {"r2SCAN": 0.017}, "r2SCAN": {"without_the_guest": {"neighbours_ang": "3 Ga at 1.945, 1 Ga at 1.955", "bader_charge_e": -1.67}, "neighbours_ang": "2 Ga at 2.420, 1 Ga at 2.436, 1 Ga at 2.448", "move_off_the_site_ang": 0.08, "bader_charge_e": -0.67, "gap_on_a_mesh_that_misses_the_band_edges_eV": 2.98}}, {"height_ang": -6.46, "segregation_energy_eV": {"r2SCAN": -0.011}, "r2SCAN": {"without_the_guest": {"neighbours_ang": "3 Ga at 1.946, 1 Ga at 1.953", "bader_charge_e": -1.67}, "neighbours_ang": "2 Ga at 2.420, 1 Ga at 2.436, 1 Ga at 2.449", "move_off_the_site_ang": 0.07, "bader_charge_e": -0.68, "gap_on_a_mesh_that_misses_the_band_edges_eV": 2.99}}, {"height_ang": -7.37, "role": "the reference", "stands_at_eV": 0.0, "r2SCAN": {"without_the_guest": {"neighbours_ang": "3 Ga at 1.945, 1 Ga at 1.954", "bader_charge_e": -1.67}, "neighbours_ang": "2 Ga at 2.420, 1 Ga at 2.435, 1 Ga at 2.448", "move_off_the_site_ang": 0.07, "bader_charge_e": -0.68, "gap_on_a_mesh_that_misses_the_band_edges_eV": 2.99}}], "clean_fault_r2SCAN": {"energy_mJ_per_m2": 323, "expansion_along_the_normal_ang": 0.044, "volume_for_each_site_ang3": 11.41}, "perfect_crystal_r2SCAN": {"space_group": "P6_3mc (186)", "unstrained_cell_to_which_the_indices_refer": {"a_ang": 3.184, "b_ang": 3.184, "c_ang": 5.184, "alpha": 90.0, "beta": 90.0, "gamma": 120.0}, "bulk_modulus_at_fixed_shape_and_sites_GPa": 197, "unstrained_gap_eV": 2.37}, "structures_r2SCAN": {"about": "The atoms are those nearest the guest, in Å from it, with z along the fault's normal.", "cell_ang": [[9.551, 0.0, 0.0], [0.0, 10.369, 0.0], [0.0, 0.0, 33.174]], "at_a_height_of_-0.97_ang": ["Te 0.000 0.000 0.000", "Ga -1.967 -0.637 -1.227", "Ga 1.967 -0.637 -1.227", "Ga 0.000 0.457 2.386", "Ga 0.000 2.526 0.014", "Ga 0.000 -3.026 -0.129", "N 0.000 2.376 1.976", "N -1.657 -2.529 -1.066", "N 1.657 -2.529 -1.066", "N 3.239 0.182 -0.078", "N -3.239 0.182 -0.078", "N -1.642 -0.341 2.902", "N 1.642 -0.341 2.902", "N -1.644 0.160 -2.927", "N 1.644 0.160 -2.926", "N -1.612 2.838 -0.983", "N 1.612 2.838 -0.983", "N 0.000 -2.932 1.836"], "at_the_reference": ["Te 0.000 0.000 0.000", "Ga 1.926 -0.867 1.182", "Ga -1.926 -0.867 1.182", "Ga 0.000 -0.871 -2.273", "Ga 0.000 2.448 0.029", "N 3.238 -0.065 0.033", "N -3.238 -0.065 0.033", "N 0.000 2.638 -1.886", "N 1.647 2.642 0.995", "N -1.647 2.642 0.994", "Ga 0.000 -3.271 0.027", "N 1.639 -0.070 -2.853", "N -1.639 -0.070 -2.853", "N 1.647 -0.065 2.896", "N -1.647 -0.065 2.896", "N 0.000 -2.757 -1.884", "N 1.640 -2.757 0.995", "N -1.640 -2.757 0.995"]}, "run_times": ["r²SCAN relaxation of the perfect crystal, in the DFT code (4 atoms): 12 s on 8 vCPUs (AMD EPYC).", "a search of a boundary's structures on the learned potential PET-MAD (48 atoms): 48 s on 16 vCPUs (AMD EPYC).", "r²SCAN relaxation of a fault, with single points of it and of the perfect crystal, in the DFT code (48 atoms): 442 s on 16 vCPUs (AMD EPYC).", "a search of a guest's sites and forms on the learned potential PET-MAD (288 atoms): 311 s on 16 vCPUs (AMD EPYC).", "r²SCAN runs of the wide cell without a guest, in the DFT code, 2 runs (288 atoms): 18 to 311 s each on 16 vCPUs (AMD EPYC).", "r²SCAN relaxation and single point of a guest at one site, in the DFT code, 6 runs (288 atoms): 560 to 1,010 s each on 16 vCPUs (AMD EPYC, Intel Xeon).", "HSE06 single points on r²SCAN's structures, in the DFT code (288 atoms): 7,633 s on 32 vCPUs (AMD EPYC 9755).", "PBEsol search for the perfect crystal's volume, in the DFT code (4 atoms): 4 s on 8 vCPUs (AMD EPYC).", "PBEsol single points on r²SCAN's structures, in the DFT code, 4 runs (288 atoms): 208 to 522 s each on 16 vCPUs (AMD EPYC 9755, Intel Xeon)."]}